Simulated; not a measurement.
{"material": "P6₃/mmc Pm(0001) on P31c Si₃N₄(10-10)", "family": "metals on semiconductors and insulators", "design": {"substrate": "Si3N4 P31c", "film": "Pm", "fit": 1}, "method": "One abrupt interface between two stoichiometric slabs in vacuum, at 0 K, with the film strained to the substrate. Indices are on the axes of each space group's standard setting. Each crystal was relaxed beforehand in r²SCAN+rVV10 in VASP. The learned potential PET-MAD ranked its faces and endings, and with D3 chose the arrangement, and but for magnetic metals and some other magnets set the film's thinning and inner displacements and each slab's far face, which DFT holds as they are. r²SCAN+rVV10 in our DFT code (PAW, 480 eV, dipole correction) relaxed up to 6 Å on each side of the interface, and the same atoms of each slab alone, for up to three pairs of endings. The values are those of the pair with the highest work of separation less the cost of its two cuts, which is the potential's less what the bare slabs gain in DFT. Band edges are those of the unstrained bulk crystals in HSE06, plus any spin–orbit shift from r²SCAN in VASP, lined up by the atoms' potentials in each slab's middle, and followed to the interface along any field there.", "check_against_measurements": {"summary": "The barriers were compared with published measurements on 249 pairs, whatever face was measured and with a pair's two barriers related by its measured gap, and were 0.45 eV off for electrons and 0.53 for holes (root mean square), with the largest misses on wide gaps. Their differences between two substrates under one metal beat predicting none, though for electrons only narrowly without the gaps of over 5 eV, but those between two metals on one substrate didn't: they were 0.44 eV off against 0.38, though 70% of those measured at 0.2 eV or more had the right sign. The works were compared with those of 62 pairs, mostly from liquid drops on ceramics or glass and then raised by 28% (the median by which the solid metals' calculated surface energies exceed their liquids' measured surface tensions), and were 0.76 J/m² too high on average, most of all on nitrides, SiC and diamond, and their differences were worse than predicting none (1.04 against 0.54 J/m²). The dipole is unchecked. Where two metals' barriers were calculated to differ by 0.65 eV or more, the measured difference was typically a third of that, so a ranking of metals is the calculation's, and may not hold in real contacts. The 25 electron barriers that were calculated at 0.6 eV or less, with 1.5 eV or more for holes, were 0.5 eV too low on average. About a fifth of the library was added after this comparison: most of its magnets, ordered alloys and semimetals, every crystal of over 24 atoms, and those with Pr, Nd or a noble gas. Eleven electron barriers with those metals, seven of them Cr's, were then 0.77 eV off, or 0.43 without Cr on BN, which was 2.2 eV too low. Three more were stopped unfinished.", "properties": {"electron barrier": {"bar": "missed, with an error in a change of substrate of 0.63 eV, against a bar of 0.40 and 1.31 for predicting no change", "least_change_taken_as_resolved": "0.65 eV"}, "hole barrier": {"bar": "missed, with an error in a change of substrate of 0.80 eV, against a bar of 0.40 and 1.71 for predicting no change", "least_change_taken_as_resolved": "0.8 eV"}}, "failed": {"a barrier's change between two metals on one substrate": "an error of 0.44 eV, against a bar of 0.40 and 0.38 for predicting no change", "work of separation": "an error in a change of 1.04 J/m², against a bar of 0.45 and 0.54 for predicting no change"}}, "known_limit": "Against measurements of liquid metals on crystals with a gap, this method's works of separation did worse than predicting no change. They are those of ideal, clean faces, and can be many times the measured ones, above all on diamond, SiC and nitrides.", "warnings": ["The 4f electrons of Pm are held in the core, as for a trivalent atom, by pslibrary's PAW files with an added f projector that was set by agreement with VASP.", "Only those faces of Si₃N₄ that have small cells were tried, so it may have one of lower energy.", "Nothing tests how far the two crystals would react in time, or whether this interface could be grown. Other faces, endings or oxygen contents can give very different values."], "caution": "Some of these results are doubtful; see the notes after them.", "substrate": {"formula": "Si3N4", "space_group": "P31c", "lattice_lengths_A": [7.744, 7.744, 5.614], "face": "(10-10)", "cells_in_the_ending": 1, "outer_planes_before_relaxing": "N₂, Si₂N at 0.5 Å, Si at 1.1 Å, Si at 1.7 Å (the cut goes through a plane of N₄, and leaves it partly filled, with N₂)", "on_the_relaxed_bare_face": "each element's outermost atom lies at a depth of 0.0 Å for N and 0.7 Å for Si", "hse06_gap_eV": 6.14, "r2scan_rvv10_gap_without_spin_orbit_coupling_eV": 5.31, "spin_orbit_coupling_included": false, "bare_ionisation_energy_eV": 8.44, "bare_electron_affinity_eV": 2.29}, "film": {"formula": "Pm", "space_group": "P6_3/mmc", "lattice_lengths_A": [3.66, 3.66, 11.747], "face": "(0001)", "cells_in_the_ending": 1, "outer_planes_before_relaxing": "Pm, Pm at 2.9 Å", "note": "The lattice lengths are the unstrained crystal's, and the bare levels the strained film's.", "bare_work_function_eV": 3.34}, "fit": "11 cells of Pm(0001) on 3 of Si₃N₄(10-10), with [14-50] along [1-213], in 130.4 Å² and 296 atoms; the film is strained by +3.8% and −1.6% in the plane and −1.2% along its normal", "values": {"electron_barrier_eV": 3.28, "hole_barrier_eV": 2.86, "work_of_separation_J_per_m2": 3.51, "shortest_distance_across_A": 2.24, "interface_dipole_eV": -2.24}, "standard_errors": {"work_of_separation_J_per_m2": 0.14, "electron_barrier_eV": 0.01, "hole_barrier_eV": 0.01, "interface_dipole_eV": 0.9, "shortest_distance_across_A": 0.01}, "definitions": {"electron_barrier_eV": "The substrate's conduction edge less the Fermi level.", "hole_barrier_eV": "The Fermi level less the substrate's valence edge.", "work_of_separation_J_per_m2": "The energy to part the interface into two relaxed slabs, with the film still strained.", "shortest_distance_across_A": "The shortest distance between an atom of the substrate and one of the film.", "interface_dipole_eV": "How far joining raises the film's levels against the substrate's, from where a common vacuum level puts them.", "standard_errors": "Rough allowances for tied endings, a field in a slab, charge in r²SCAN's bands or a semimetal's gap on the k-mesh. They aren't statistical, and leave out the method's own error."}, "search": ["the learned potential PET-MAD, with D3's dispersion, relaxed 32 placings of 2 pairs of endings, and has a work of separation of 3.17 J/m² for this one", "Si₃N₄ ends, before relaxing and in one cell of its face, in N₂, Si₂N at 0.5 Å, Si at 1.1 Å, Si at 1.7 Å (the cut goes through a plane of N₄, and leaves it partly filled, with N₂)", "Pm ends, before relaxing and in one cell of its face, in Pm, Pm at 2.9 Å", "the potential has no spin, and was given La in place of Pm"], "other_endings": ["in the same DFT with Si₃N₄ ending in Si, SiN at 0.7 Å, N₄ at 1.2 Å, Si at 1.7 Å (the cut goes through a plane of Si₂, and leaves it partly filled, with Si), which ranks 0.04 J/m² behind: electron barrier 3.26 eV, hole barrier 2.88 eV, dipole −0.44 eV and work of separation 3.23 J/m², with a bare ionisation energy of 6.66 eV for Si₃N₄ and Pm–N nearest across (its joined cell's furthest atom, of Pm, moved 2.16 Å; less sure, for a field in a slab, states deep in a bare slab's gap, a rearranged joined cell and a slab that may have changed form)", "another pair of endings ties with the first, in this ranking or in the potential's alone, so its values could have come first"], "bonding": "shortest distance across 2.24 Å (Pm–N, the film's atom first); contacts within 1.17 times their covalent radii and 0.7 Å of both atoms' shortest: Pm–N 17.6 per nm² at 2.24–3.00 Å, Pm–Si 11.5 per nm² at 2.76–3.13 Å", "structure": {"cell_A": [[5.614, 7.744, 0.0], [-11.227, 7.744, 0.0], [0.0, 0.0, 44.8]], "symbols": "N N N Si Si Si Si N N N N N Si Si Si Si N N N N N Si Si Si Si N N N N N N Si Si Si Si N N N N N Si Si Si Si N N N N N Si Si Si Si N N N N N N Si Si Si Si N N N N N Si Si Si Si N N N N N Si Si Si Si N N N N N N Si Si Si Si N N N N N Si Si Si Si N N N N N Si Si Si Si N N N N N N Si Si Si Si N N N N N Si Si Si Si N N N N N Si Si Si Si N N N N N N Si Si Si Si N N N N N Si Si Si Si N N N N N Si Si Si Si N N N N N N Si Si Si Si N N N N N Si Si Si Si N N N N N Si Si Si Si N N N N N N Si Si Si Si N N N N N Si Si Si Si N N N N N Si Si Si Si N N N N N N Si Si Si Si N N N N N Si Si Si Si N N N N N Si Si Si Si N N N Pm Pm Pm Pm Pm Pm Pm Pm Pm Pm Pm Pm Pm Pm Pm Pm Pm Pm Pm Pm Pm Pm Pm Pm Pm Pm Pm Pm Pm Pm Pm Pm Pm Pm Pm Pm Pm Pm Pm Pm Pm Pm Pm Pm", "substrate_atoms": 252, "positions_from_the_learned_potential_A": [[-2.83, 11.72, 7.6], [-4.77, 13.99, 7.02], [-4.1, 9.03, 7.2], [0.68, 7.75, 7.71], [-3.77, 13.07, 7.9], [-3.86, 10.31, 8.21], [-1.45, 11.32, 8.87], [-5.48, 10.54, 9.11], [-2.6, 10.15, 9.41], [-0.17, 7.74, 9.25], [-4.07, 13.3, 9.58], [-6.95, 5.07, 9.78], [-5.63, 6.18, 10.03], [-0.03, 9.18, 10.3], [-2.82, 12.98, 10.69], [-2.83, 9.98, 11.06], [-4.17, 8.93, 11.27], [-1.27, 9.4, 11.56], [-3.12, 11.59, 11.66], [-5.43, 14.29, 11.72], [-8.23, 6.52, 11.81], [-9.64, 7.45, 12.17], [-6.78, 6.43, 12.76], [-1.17, 9.37, 13.3], [-2.81, 11.84, 13.33], [-6.89, 4.9, 13.58], [-2.59, 10.2, 13.86], [-9.58, 7.74, 13.88], [-6.78, 7.74, 13.88], [-5.4, 10.2, 13.9], [-4.08, 12.64, 14.19], [-5.61, 4.09, 14.43], [-3.97, 9.37, 14.46], [-3.97, 14.17, 15.0], [-6.78, 7.43, 15.58], [-5.4, 14.24, 15.99], [-8.2, 6.54, 16.02], [-0.32, 11.62, 16.12], [-4.08, 9.43, 16.19], [-1.28, 8.9, 16.5], [-0.0, 10.05, 16.77], [-5.61, 5.22, 17.15], [-2.81, 9.09, 17.32], [-8.42, 6.17, 17.7], [-4.08, 12.77, 17.97], [-6.89, 5.56, 18.28], [-8.74, 7.74, 18.35], [-5.4, 10.41, 18.45], [-2.59, 10.37, 18.48], [-3.97, 11.3, 18.89], [-1.17, 10.3, 19.47], [-6.78, 5.5, 20.01], [-2.81, 7.97, 20.04], [-1.28, 8.77, 20.28], [-8.2, 6.32, 20.57], [-3.97, 11.62, 20.59], [-1.16, 11.62, 20.59], [-5.4, 14.07, 20.61], [-4.08, 8.77, 20.89], [-0.0, 7.97, 21.14], [-3.97, 13.24, 21.17], [-3.97, 10.3, 21.68], [-1.16, 11.29, 22.27], [-5.39, 10.36, 22.67], [-2.59, 10.39, 22.66], [-0.25, 7.72, 22.86], [-4.11, 13.29, 22.89], [-6.9, 5.01, 23.2], [-5.63, 6.16, 23.49], [0.02, 9.11, 23.86], [-2.84, 12.94, 23.98], [-2.83, 10.01, 24.32], [-4.09, 8.89, 24.63], [-1.28, 9.54, 24.9], [-3.15, 11.57, 25.0], [-5.4, 14.39, 25.12], [-8.29, 6.51, 25.08], [-9.59, 7.56, 25.57], [-6.93, 6.43, 26.14], [-1.02, 9.67, 26.62], [-2.88, 11.78, 26.69], [-7.16, 5.06, 27.14], [-2.51, 10.24, 27.45], [-0.83, 8.01, 27.11], [2.78, 3.97, 7.6], [0.84, 6.24, 7.02], [-9.71, 9.03, 7.2], [-4.94, 7.75, 7.71], [1.84, 5.33, 7.9], [1.75, 2.57, 8.21], [-7.07, 11.32, 8.87], [0.14, 2.8, 9.11], [-8.21, 10.15, 9.41], [-5.78, 7.74, 9.25], [1.54, 5.55, 9.58], [-6.95, 12.81, 9.78], [-5.63, 13.92, 10.03], [-5.65, 9.18, 10.3], [2.8, 5.23, 10.69], [-8.44, 9.98, 11.06], [-9.78, 8.93, 11.27], [-6.88, 9.4, 11.56], [2.49, 3.85, 11.66], [0.18, 6.54, 11.72], [2.99, 6.52, 11.81], [1.59, 7.45, 12.17], [4.45, 6.43, 12.76], [-6.78, 9.37, 13.3], [2.81, 4.09, 13.33], [-6.89, 12.64, 13.58], [-8.2, 10.2, 13.86], [1.64, 7.74, 13.88], [4.45, 7.74, 13.88], [0.22, 2.45, 13.9], [1.53, 4.9, 14.19], [-5.61, 11.84, 14.43], [-9.59, 9.37, 14.46], [1.64, 6.43, 15.0], [4.45, 7.43, 15.58], [0.22, 6.5, 15.99], [3.02, 6.54, 16.02], [-5.93, 11.62, 16.12], [-9.7, 9.43, 16.19], [-6.89, 8.9, 16.5], [-5.61, 10.05, 16.77], [-5.61, 12.97, 17.15], [-8.42, 9.09, 17.32], [2.81, 6.17, 17.7], [1.53, 5.03, 17.97], [-6.89, 13.3, 18.28], [2.49, 7.74, 18.35], [0.22, 2.66, 18.45], [-8.2, 10.37, 18.48], [1.64, 3.56, 18.89], [-6.78, 10.3, 19.47], [-6.78, 13.24, 20.01], [-8.42, 7.97, 20.04], [-6.89, 8.77, 20.28], [3.02, 6.32, 20.57], [1.64, 3.87, 20.59], [-6.78, 11.62, 20.59], [0.22, 6.32, 20.61], [-9.7, 8.77, 20.89], [-5.61, 7.97, 21.14], [1.64, 5.5, 21.17], [1.65, 2.57, 21.7], [-6.76, 11.31, 22.27], [0.22, 2.65, 22.66], [-8.19, 10.45, 22.73], [-5.95, 7.72, 22.81], [1.55, 5.51, 22.91], [-6.86, 12.77, 23.2], [-5.62, 13.95, 23.46], [-5.6, 9.07, 23.8], [2.86, 5.22, 24.03], [-8.35, 10.05, 24.39], [-9.7, 9.0, 24.63], [-6.85, 9.39, 24.94], [2.62, 3.86, 25.18], [0.23, 6.33, 25.21], [3.07, 6.52, 25.12], [1.65, 7.31, 25.71], [4.46, 6.55, 26.16], [-6.53, 9.15, 26.63], [-7.93, 11.84, 26.83], [-6.6, 12.88, 27.12], [-7.39, 10.36, 27.47], [-7.17, 7.69, 27.29], [-2.83, 3.97, 7.6], [-4.77, 6.24, 7.02], [1.52, 9.03, 7.2], [-10.55, 7.75, 7.71], [-3.77, 5.33, 7.9], [1.75, 10.31, 8.21], [-1.45, 3.57, 8.87], [0.14, 10.54, 9.11], [-2.6, 2.41, 9.41], [5.45, 7.74, 9.25], [-4.07, 5.55, 9.58], [-1.34, 5.07, 9.78], [-0.02, 6.18, 10.03], [-0.03, 1.43, 10.3], [-2.82, 5.23, 10.69], [-2.83, 2.24, 11.06], [1.44, 8.93, 11.27], [-1.27, 1.65, 11.56], [-3.12, 3.85, 11.66], [-5.43, 6.54, 11.72], [-2.62, 6.52, 11.81], [-4.03, 7.45, 12.17], [-1.17, 6.43, 12.76], [-1.17, 1.63, 13.3], [-2.81, 4.09, 13.33], [-1.28, 4.9, 13.58], [-2.59, 2.45, 13.86], [-3.97, 7.74, 13.88], [-1.16, 7.74, 13.88], [0.22, 10.2, 13.9], [-4.08, 4.9, 14.19], [-0.0, 4.09, 14.43], [1.64, 9.37, 14.46], [-3.97, 6.43, 15.0], [-1.17, 7.43, 15.58], [-5.4, 6.5, 15.99], [-2.59, 6.54, 16.02], [-0.32, 3.87, 16.12], [1.53, 9.43, 16.19], [-1.28, 1.16, 16.5], [-0.0, 2.3, 16.77], [-0.0, 5.22, 17.15], [2.81, 9.09, 17.32], [-2.81, 6.17, 17.7], [-4.08, 5.03, 17.97], [-1.28, 5.56, 18.28], [-3.12, 7.74, 18.35], [0.22, 10.41, 18.45], [-2.59, 2.63, 18.48], [-3.97, 3.56, 18.89], [-1.17, 2.56, 19.47], [-1.17, 5.5, 20.01], [2.81, 7.97, 20.04], [-1.28, 1.03, 20.28], [-2.59, 6.32, 20.57], [-3.97, 3.87, 20.59], [-1.16, 3.87, 20.59], [-5.4, 6.32, 20.61], [1.53, 8.77, 20.89], [-0.0, 0.22, 21.14], [-3.97, 5.5, 21.17], [1.64, 10.3, 21.7], [-1.18, 3.56, 22.28], [0.24, 10.37, 22.69], [-2.6, 2.66, 22.75], [5.28, 7.78, 22.82], [-4.11, 5.52, 22.91], [-1.29, 5.02, 23.21], [0.02, 6.12, 23.49], [-0.0, 1.39, 23.81], [-2.81, 5.27, 24.04], [-2.81, 2.31, 24.44], [1.5, 8.91, 24.81], [-1.24, 1.76, 24.98], [-3.06, 3.9, 25.14], [-5.46, 6.52, 25.21], [-2.61, 6.64, 25.08], [-4.03, 7.47, 25.72], [-1.25, 6.66, 26.15], [-0.96, 1.59, 26.71], [-2.87, 4.15, 26.85], [-1.66, 5.41, 27.28], [-2.02, 2.74, 27.54], [4.25, 7.79, 27.35], [0.74, 3.08, 37.78], [-8.43, 10.1, 34.98], [-10.18, 8.18, 31.85], [-8.46, 9.49, 29.29], [-1.81, 5.89, 37.78], [0.24, 5.18, 34.98], [-1.46, 3.6, 32.64], [0.34, 4.1, 26.94], [-4.36, 8.71, 37.78], [-2.31, 7.99, 34.98], [-4.12, 6.23, 31.83], [-2.55, 8.08, 28.67], [-5.89, 15.05, 37.78], [-9.45, 6.58, 34.98], [-5.78, 12.6, 31.83], [-3.81, 14.15, 28.16], [-2.83, 2.37, 37.78], [-0.78, 1.66, 34.98], [2.78, 7.84, 31.92], [-0.71, 1.49, 29.58], [-5.38, 5.19, 37.78], [-3.33, 4.47, 34.98], [0.43, 10.28, 31.74], [-2.51, 4.44, 29.64], [-7.94, 8.01, 37.78], [-5.88, 7.29, 34.98], [-7.84, 5.81, 31.81], [-5.57, 7.21, 29.03], [-6.91, 11.53, 37.78], [-4.86, 10.81, 34.98], [-6.31, 9.16, 32.07], [-5.1, 11.03, 28.35], [1.76, 6.6, 37.78], [3.82, 5.88, 34.98], [1.46, 4.08, 31.5], [3.28, 6.1, 29.07], [-0.79, 9.41, 37.78], [1.26, 8.7, 34.98], [-0.29, 7.01, 31.58], [1.47, 9.03, 28.01], [-3.34, 12.23, 37.78], [-1.29, 11.51, 34.98], [-3.22, 9.86, 31.9], [-0.72, 11.58, 28.95]], "relaxed_positions_A": [[-2.83, 11.72, 7.6], [-4.77, 13.99, 7.02], [-4.1, 9.03, 7.2], [0.68, 7.75, 7.71], [-3.77, 13.07, 7.9], [-3.86, 10.31, 8.21], [-1.45, 11.32, 8.87], [-5.48, 10.54, 9.11], [-2.6, 10.15, 9.41], [-0.17, 7.74, 9.25], [-4.07, 13.3, 9.58], [-6.95, 5.07, 9.78], [-5.63, 6.18, 10.03], [-0.03, 9.18, 10.3], [-2.82, 12.98, 10.69], [-2.83, 9.98, 11.06], [-4.17, 8.93, 11.27], [-1.27, 9.4, 11.56], [-3.12, 11.59, 11.66], [-5.43, 14.29, 11.72], [-8.23, 6.52, 11.81], [-9.64, 7.45, 12.17], [-6.78, 6.43, 12.76], [-1.17, 9.37, 13.3], [-2.81, 11.84, 13.33], [-6.89, 4.9, 13.58], [-2.59, 10.2, 13.86], [-9.58, 7.74, 13.88], [-6.78, 7.74, 13.88], [-5.4, 10.2, 13.9], [-4.08, 12.64, 14.19], [-5.61, 4.09, 14.43], [-3.97, 9.37, 14.46], [-3.97, 14.17, 15.0], [-6.78, 7.43, 15.58], [-5.4, 14.24, 15.99], [-8.2, 6.54, 16.02], [-0.32, 11.62, 16.12], [-4.08, 9.43, 16.19], [-1.28, 8.9, 16.5], [-0.0, 10.05, 16.77], [-5.61, 5.22, 17.15], [-2.81, 9.09, 17.32], [-8.42, 6.17, 17.7], [-4.08, 12.77, 17.97], [-6.89, 5.56, 18.28], [-8.74, 7.74, 18.35], [-5.4, 10.41, 18.45], [-2.59, 10.37, 18.48], [-3.97, 11.3, 18.89], [-1.17, 10.3, 19.47], [-6.78, 5.5, 20.01], [-2.81, 7.97, 20.04], [-1.28, 8.77, 20.28], [-8.2, 6.32, 20.57], [-3.97, 11.62, 20.59], [-1.16, 11.62, 20.59], [-5.4, 14.07, 20.61], [-4.08, 8.77, 20.89], [-0.0, 7.97, 21.14], [-3.97, 13.24, 21.17], [-3.97, 10.3, 21.71], [-1.17, 11.32, 22.29], [-5.39, 10.38, 22.69], [-2.59, 10.43, 22.72], [-0.33, 7.74, 22.82], [-4.1, 13.28, 22.89], [-6.89, 5.04, 23.21], [-5.62, 6.19, 23.52], [0.0, 9.12, 23.82], [-2.81, 13.0, 24.03], [-2.82, 10.08, 24.41], [-4.07, 8.93, 24.7], [-1.25, 9.52, 24.91], [-3.11, 11.65, 25.09], [-5.42, 14.37, 25.14], [-8.23, 6.65, 25.0], [-9.6, 7.49, 25.73], [-6.92, 6.54, 26.14], [-0.89, 9.55, 26.6], [-3.0, 11.84, 26.85], [-7.34, 5.26, 27.2], [-2.15, 10.41, 27.43], [-1.0, 7.9, 27.25], [2.78, 3.97, 7.6], [0.84, 6.24, 7.02], [-9.71, 9.03, 7.2], [-4.94, 7.75, 7.71], [1.84, 5.33, 7.9], [1.75, 2.57, 8.21], [-7.07, 11.32, 8.87], [0.14, 2.8, 9.11], [-8.21, 10.15, 9.41], [-5.78, 7.74, 9.25], [1.54, 5.55, 9.58], [-6.95, 12.81, 9.78], [-5.63, 13.92, 10.03], [-5.65, 9.18, 10.3], [2.8, 5.23, 10.69], [-8.44, 9.98, 11.06], [-9.78, 8.93, 11.27], [-6.88, 9.4, 11.56], [2.49, 3.85, 11.66], [0.18, 6.54, 11.72], [2.99, 6.52, 11.81], [1.59, 7.45, 12.17], [4.45, 6.43, 12.76], [-6.78, 9.37, 13.3], [2.81, 4.09, 13.33], [-6.89, 12.64, 13.58], [-8.2, 10.2, 13.86], [1.64, 7.74, 13.88], [4.45, 7.74, 13.88], [0.22, 2.45, 13.9], [1.53, 4.9, 14.19], [-5.61, 11.84, 14.43], [-9.59, 9.37, 14.46], [1.64, 6.43, 15.0], [4.45, 7.43, 15.58], [0.22, 6.5, 15.99], [3.02, 6.54, 16.02], [-5.93, 11.62, 16.12], [-9.7, 9.43, 16.19], [-6.89, 8.9, 16.5], [-5.61, 10.05, 16.77], [-5.61, 12.97, 17.15], [-8.42, 9.09, 17.32], [2.81, 6.17, 17.7], [1.53, 5.03, 17.97], [-6.89, 13.3, 18.28], [2.49, 7.74, 18.35], [0.22, 2.66, 18.45], [-8.2, 10.37, 18.48], [1.64, 3.56, 18.89], [-6.78, 10.3, 19.47], [-6.78, 13.24, 20.01], [-8.42, 7.97, 20.04], [-6.89, 8.77, 20.28], [3.02, 6.32, 20.57], [1.64, 3.87, 20.59], [-6.78, 11.62, 20.59], [0.22, 6.32, 20.61], [-9.7, 8.77, 20.89], [-5.61, 7.97, 21.14], [1.64, 5.5, 21.17], [1.65, 2.56, 21.72], [-6.76, 11.3, 22.28], [0.23, 2.65, 22.75], [-8.19, 10.41, 22.73], [-5.91, 7.75, 22.83], [1.52, 5.54, 22.91], [-6.87, 12.78, 23.18], [-5.6, 13.92, 23.49], [-5.57, 9.1, 23.86], [2.86, 5.28, 24.01], [-8.35, 10.03, 24.41], [-9.73, 9.05, 24.77], [-6.83, 9.47, 25.0], [2.57, 3.89, 25.08], [0.21, 6.39, 25.19], [3.05, 6.56, 25.11], [1.64, 7.38, 25.71], [4.44, 6.54, 26.19], [-6.6, 9.34, 26.77], [-8.25, 11.86, 26.82], [-6.88, 12.86, 27.11], [-7.76, 10.37, 27.5], [-7.02, 7.78, 27.3], [-2.83, 3.97, 7.6], [-4.77, 6.24, 7.02], [1.52, 9.03, 7.2], [-10.55, 7.75, 7.71], [-3.77, 5.33, 7.9], [1.75, 10.31, 8.21], [-1.45, 3.57, 8.87], [0.14, 10.54, 9.11], [-2.6, 2.41, 9.41], [5.45, 7.74, 9.25], [-4.07, 5.55, 9.58], [-1.34, 5.07, 9.78], [-0.02, 6.18, 10.03], [-0.03, 1.43, 10.3], [-2.82, 5.23, 10.69], [-2.83, 2.24, 11.06], [1.44, 8.93, 11.27], [-1.27, 1.65, 11.56], [-3.12, 3.85, 11.66], [-5.43, 6.54, 11.72], [-2.62, 6.52, 11.81], [-4.03, 7.45, 12.17], [-1.17, 6.43, 12.76], [-1.17, 1.63, 13.3], [-2.81, 4.09, 13.33], [-1.28, 4.9, 13.58], [-2.59, 2.45, 13.86], [-3.97, 7.74, 13.88], [-1.16, 7.74, 13.88], [0.22, 10.2, 13.9], [-4.08, 4.9, 14.19], [-0.0, 4.09, 14.43], [1.64, 9.37, 14.46], [-3.97, 6.43, 15.0], [-1.17, 7.43, 15.58], [-5.4, 6.5, 15.99], [-2.59, 6.54, 16.02], [-0.32, 3.87, 16.12], [1.53, 9.43, 16.19], [-1.28, 1.16, 16.5], [-0.0, 2.3, 16.77], [-0.0, 5.22, 17.15], [2.81, 9.09, 17.32], [-2.81, 6.17, 17.7], [-4.08, 5.03, 17.97], [-1.28, 5.56, 18.28], [-3.12, 7.74, 18.35], [0.22, 10.41, 18.45], [-2.59, 2.63, 18.48], [-3.97, 3.56, 18.89], [-1.17, 2.56, 19.47], [-1.17, 5.5, 20.01], [2.81, 7.97, 20.04], [-1.28, 1.03, 20.28], [-2.59, 6.32, 20.57], [-3.97, 3.87, 20.59], [-1.16, 3.87, 20.59], [-5.4, 6.32, 20.61], [1.53, 8.77, 20.89], [-0.0, 0.22, 21.14], [-3.97, 5.5, 21.17], [1.64, 10.3, 21.7], [-1.18, 3.54, 22.29], [0.22, 10.38, 22.67], [-2.59, 2.65, 22.72], [5.3, 7.75, 22.81], [-4.09, 5.56, 22.91], [-1.26, 4.98, 23.29], [-0.01, 6.19, 23.47], [0.0, 1.31, 23.86], [-2.85, 5.26, 24.08], [-2.86, 2.3, 24.4], [1.51, 8.87, 24.67], [-1.27, 1.78, 24.99], [-3.14, 3.86, 25.07], [-5.44, 6.54, 25.22], [-2.61, 6.6, 25.13], [-4.01, 7.48, 25.77], [-1.26, 6.55, 26.22], [-1.19, 1.63, 26.79], [-3.05, 4.04, 26.83], [-1.44, 5.02, 26.99], [-2.56, 2.46, 27.47], [4.28, 7.77, 27.39], [0.87, 3.33, 37.69], [-8.3, 10.35, 34.89], [-9.86, 8.63, 32.03], [-9.26, 10.58, 29.23], [-1.68, 6.14, 37.69], [0.38, 5.42, 34.89], [-1.18, 3.86, 32.24], [0.18, 3.85, 25.64], [-4.23, 8.96, 37.69], [-2.18, 8.24, 34.89], [-3.73, 6.76, 32.03], [-2.91, 8.6, 28.5], [-5.76, 15.29, 37.69], [-9.32, 6.83, 34.89], [-5.53, 13.21, 31.88], [-3.37, 14.47, 28.49], [-2.7, 2.62, 37.69], [-0.64, 1.9, 34.89], [3.04, 8.06, 32.08], [-1.0, 1.45, 29.55], [-5.25, 5.44, 37.69], [-3.2, 4.72, 34.89], [0.9, 11.02, 31.88], [-1.86, 4.91, 29.25], [-7.8, 8.25, 37.69], [-5.75, 7.54, 34.89], [-7.39, 5.95, 31.88], [-5.71, 7.51, 29.21], [-6.78, 11.77, 37.69], [-4.73, 11.06, 34.89], [-6.38, 9.66, 31.97], [-5.61, 11.43, 28.51], [1.89, 6.85, 37.69], [3.95, 6.13, 34.89], [2.19, 4.59, 32.13], [3.09, 6.2, 28.94], [-0.66, 9.66, 37.69], [1.4, 8.94, 34.89], [-0.35, 7.46, 31.78], [1.29, 8.74, 28.24], [-3.21, 12.48, 37.69], [-1.15, 11.76, 34.89], [-2.84, 10.3, 31.79], [-0.3, 11.79, 28.45]], "largest_force_eV_per_A": 0.12}, "notes_on_the_results": {"warnings": ["Si₃N₄'s bare levels, and so the dipole, are those of its partly filled plane, and may be far from a real surface's. So may the line-up, where the crystals hardly bond.", "The joined cell has rearranged, moving an atom of Pm in Pm by 3.5 Å, and another search could end elsewhere.", "The crystals have begun to react or mix, and the values include that. These atoms have lost at least half of their shortest bonds to their own crystal, and are bonded to the other: 1 Pm of Pm (from Pm to N).", "Alone, the slab of Si₃N₄ has rearranged, moving an atom of N by 1.2 Å. Its bare levels are that slab's, and the work is measured against it.", "In the joined cell, through much of the slab of Pm, some distances between neighbours have changed by about 0.6 Å beyond any strain, so it may no longer have the structure that is named.", "Relaxation hadn't settled in the joined cell (0.12 eV/Å)."]}, "run_times": ["structure search with the learned potential PET-MAD and D3 (296 atoms): 1,895 s on 16 vCPUs (AMD EPYC).", "r²SCAN+rVV10 potentials and edges of a bulk crystal in our DFT code (28 atoms): 8 s on 16 vCPUs (AMD EPYC).", "HSE06 band edges of a bulk crystal in our DFT code (28 atoms): 12 s on 16 vCPUs (AMD EPYC).", "r²SCAN+rVV10 relaxation of a slab in our DFT code, 7 runs (252 to 296 atoms): 202 to 2,905 s each on 16 vCPUs (AMD EPYC).", "r²SCAN+rVV10 single point of a slab in our DFT code, 2 runs (296 atoms): 339 to 347 s each on 60 vCPUs (AMD EPYC, Intel Xeon).", "r²SCAN+rVV10 single point of a slab in our DFT code, 3 runs (44 to 252 atoms): 59 to 553 s each on 16 vCPUs (AMD EPYC).", "r²SCAN+rVV10 relaxation of a slab in our DFT code (44 atoms): 414 s on 16 vCPUs (AMD EPYC)."]}